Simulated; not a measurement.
{"series": "Adsorption of HCl on NHx-ended nitrides, beyond DFT", "what_changes": "the nitride", "about": "These values are gathered from the members' own records, and the series may have further members that aren't given here. A pair of members is compared in the methods that have both. The methods disagree on it if two put it in opposite orders, each by more than any stated margin, and it's otherwise too close to tell if one is within that margin. Signs are counted likewise. A percentage is null where the mean size is within the margin. Agreement between methods doesn't show that they're right.", "quantities": [{"quantity": "adsorption energy, in eV", "methods_and_checks": ["Plane-wave PAW DFT, with one adsorbate in a periodic slab's cell. A learned potential proposed the poses, r²SCAN+rVV10 relaxed the best, and the other functionals took its lowest structure, which they relaxed again on metals and left as it was elsewhere, so another form may be lower in them. Each value is for the lowest structure found in which the adsorbate stays whole, counted from the clean slab and the free adsorbate, and is negative for binding. A member that reacted in every start, or in effect in its lowest structure, is missing. Reactions weren't searched for and no barrier was calculated, so a member with no remark on a lower product may be only metastable too. Members can also differ in their cell, as each one's coverage shows, and unlike surfaces in their slab's thickness and in how fully they're ended. The methods beyond DFT are single points on r²SCAN+rVV10's structures. The RPA takes the whole slab and PBEsol's orbitals, and rSE adds renormalised single excitations. A CCSD(T)-corrected value is RPA+rSE's on the slab, or failing that r²SCAN+rVV10's, plus CCSD(T)'s difference from it on a capped cluster."], "members": [{"member": "AlN(0001), with NH₂ on three in four of the top Al atoms and NH₃ on the rest", "note": "1.0 per nm²; no bond to the surface; the search also met a lower product of a reaction, at -1.20 eV in r²SCAN+rVV10; in r²SCAN+rVV10 its class is unchecked against measurements; in RPA+rSE its class is unchecked against measurements", "RPA+rSE": -0.13, "RPA": -0.08, "r²SCAN+rVV10": -0.16, "rev-vdW-DF2": -0.14, "RPBE-D3": -0.15, "HSE06-D3": -0.16, "ωB97M-V": -0.16}, {"member": "β-Si₃N₄(0001) with 6.0 NH₂ and 6.0 NH per nm²", "note": "0.7 per nm²; no bond to the surface; the search also met a lower product of a reaction, at -1.07 eV in r²SCAN+rVV10; in r²SCAN+rVV10 its class is unchecked against measurements; in CCSD(T) its class is unchecked against measurements", "CCSD(T)-corrected": -0.13, "RPA+rSE": -0.13, "RPA": -0.09, "r²SCAN+rVV10": -0.14, "rev-vdW-DF2": -0.13, "RPBE-D3": -0.15, "HSE06-D3": -0.16, "ωB97M-V": -0.14}, {"member": "TiN(111), with a full layer of NH in the places of the next N", "note": "1.1 per nm²; no bond to the surface; the search also met a lower product of a reaction, at -0.75 eV in r²SCAN+rVV10; in r²SCAN+rVV10 its class is unchecked against measurements; its own record has a doubt; in RPA its class is unchecked against measurements. ", "RPA": -0.11, "r²SCAN+rVV10": -0.15, "rev-vdW-DF2": -0.14, "vdW-DF2": -0.16}, {"member": "GaN(0001), with NH₂ on three in four of the top Ga atoms and NH₃ on the rest", "note": "1.0 per nm²; no bond to the surface; the search also met a lower product of a reaction, at -1.18 eV in r²SCAN+rVV10; in r²SCAN+rVV10 its class is unchecked against measurements; in RPA+rSE its class is unchecked against measurements", "RPA+rSE": -0.13, "RPA": -0.09, "r²SCAN+rVV10": -0.16, "rev-vdW-DF2": -0.13, "RPBE-D3": -0.14, "HSE06-D3": -0.16, "ωB97M-V": -0.16}, {"member": "θ-TaN(0001), with a full layer of NH in the places of the next N", "note": "1.1 per nm²; hydrogen-bonded; the search also met a lower product of a reaction, at -0.56 eV in r²SCAN+rVV10; in r²SCAN+rVV10 its class is unchecked against measurements; its own record has a doubt; in RPA its class is unchecked against measurements", "RPA": -0.26, "r²SCAN+rVV10": -0.4, "rev-vdW-DF2": -0.34, "vdW-DF2": -0.27}], "agreement": {"margin": 0.05, "all methods": {"on_each_member's_sign": {"agree": 5, "disagree": 0}, "on_each_pair's_order": {"agree": 4, "disagree": 0, "too_close_to_tell": 6}}, "r²SCAN+rVV10 against RPA": {"on_each_member's_sign": {"agree": 5, "disagree": 0}, "on_each_pair's_order": {"agree": 4, "disagree": 0, "too_close_to_tell": 6}, "mean_difference": -0.076, "mean_absolute_difference_as_percent_of_the_mean_size": 60.3, "mean_absolute_difference_in_changes_between_members_as_percent_of_their_mean_size": 60.5}, "rev-vdW-DF2 against RPA": {"on_each_member's_sign": {"agree": 5, "disagree": 0}, "on_each_pair's_order": {"agree": 4, "disagree": 0, "too_close_to_tell": 6}, "mean_difference": -0.05, "mean_absolute_difference_as_percent_of_the_mean_size": 39.7, "mean_absolute_difference_in_changes_between_members_as_percent_of_their_mean_size": 31.6}, "RPA+rSE against RPA": {"on_each_member's_sign": {"agree": 3, "disagree": 0}, "on_each_pair's_order": {"agree": 0, "disagree": 0, "too_close_to_tell": 3}, "mean_difference": -0.0433, "mean_absolute_difference_as_percent_of_the_mean_size": 50.0, "mean_absolute_difference_in_changes_between_members_as_percent_of_their_mean_size": null}, "RPBE-D3 against RPA": {"on_each_member's_sign": {"agree": 3, "disagree": 0}, "on_each_pair's_order": {"agree": 0, "disagree": 0, "too_close_to_tell": 3}, "mean_difference": -0.06, "mean_absolute_difference_as_percent_of_the_mean_size": 69.2, "mean_absolute_difference_in_changes_between_members_as_percent_of_their_mean_size": null}, "HSE06-D3 against RPA": {"on_each_member's_sign": {"agree": 3, "disagree": 0}, "on_each_pair's_order": {"agree": 0, "disagree": 0, "too_close_to_tell": 3}, "mean_difference": -0.0733, "mean_absolute_difference_as_percent_of_the_mean_size": 84.6, "mean_absolute_difference_in_changes_between_members_as_percent_of_their_mean_size": null}, "ωB97M-V against RPA": {"on_each_member's_sign": {"agree": 3, "disagree": 0}, "on_each_pair's_order": {"agree": 0, "disagree": 0, "too_close_to_tell": 3}, "mean_difference": -0.0667, "mean_absolute_difference_as_percent_of_the_mean_size": 76.9, "mean_absolute_difference_in_changes_between_members_as_percent_of_their_mean_size": null}, "vdW-DF2 against RPA": {"on_each_member's_sign": {"agree": 2, "disagree": 0}, "on_each_pair's_order": {"agree": 1, "disagree": 0}, "mean_difference": -0.03, "mean_absolute_difference_as_percent_of_the_mean_size": 16.2, "mean_absolute_difference_in_changes_between_members_as_percent_of_their_mean_size": 26.7}}}]}